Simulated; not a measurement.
{"reaction": "Pt(MeCp)(CH3)3 + H2O2 → Pt(MeCp)(CH3)2(OOH) + CH4", "what": "Protolysis in the gas: the OOH of H2O2 takes the place of CH3 on Pt, and that leaves with its H.", "abbreviations": {"MeCp": "methylcyclopentadienyl, C6H7"}, "about": "One reaction of two uncharged molecules in the gas. The first is a precursor for atomic layer or chemical vapour deposition, a fragment of one or the product of its earlier exchanges, and the other a co-reactant, etchant, by-product or radical that it may meet. Such reactions run where doses overlap, and are only analogues of those on a surface. The reaction was listed by rule, so the same pair may react faster in another way, and its molecules may never have been made. Each is taken as a monomer, though some, such as BH3 and many of Al's, dimerise. Formulas show which atoms are joined, and no multiple bonds.", "method": {"program": "PySCF 2.15.1, in Gaussian basis sets with density fitting. Elements beyond Kr have scalar-relativistic core potentials, and lighter ones no relativity.", "search": "The learned potential OrbMol-v2 searched each molecule's shapes, conformers and spins. It sought the path from random guesses with the bonds half made, and by drawing the free molecules together, and followed each saddle down on both sides. Isomers of one complex are taken to interconvert freely.", "structures": "The lowest few forms of each molecule and the lowest path's saddles were relaxed in ωB97X-D3(BJ), in def2-TZVP with def2-SVP on C and H. So were that path's intermediates, and the reactants' complex and the deepest one where the potential binds them by over 34 kJ/mol, in one whole spin. That functional also gave the harmonic vibrations (by finite differences), the dipoles, the Mayer bond orders and the Hirshfeld charges, whose free atoms are spherical, spin-restricted Hartree–Fock ones.", "energies": "Single points on those structures in def2-TZVPD, with no counterpoise correction. ωB97M-V is the main method, and each molecule has the spin that is lowest in it. Open shells are unrestricted, and so is a singlet saddle, pair's complex or molecule with a partly filled d shell, where ωB97X-D3(BJ) finds that lower. Those states were tested for stability only in that functional, from which the others start. The d⁰ molecules of Cr, Ru and Os were tested too, unless a doubt says otherwise, but are taken as open shells only where all four functionals prefer that by 8 kJ/mol or more, since exact exchange favours it. Other singlet molecules are restricted and untested. r²SCAN has no exact exchange, and usually puts barriers too low. Spin–orbit coupling is left out, but for the levels of free O, OH and halogen atoms, which are from separate first-order PBE0 runs in our DFT code.", "thermal_terms": "Ideal gases at 1 bar, of rigid rotors with unscaled harmonic vibrations, each in one conformer. The entropy of modes under about 100 cm⁻¹ is damped by Grimme's formula. All the methods share these terms.", "rates": "Transition-state theory from the free reactants over each saddle, with Eckart's tunnelling. That is in series with their meeting, as hard spheres 5 Å across, and with the products' parting, by detailed balance with such a meeting (or for a single product, with its falling apart at kT/h). They're forward rates, in the limit of high pressure, with any complex in a steady state. An error of 10 kJ/mol changes one eightfold at 300 °C. The shared entropies' error can be tenfold too, and isn't in the spread."}, "known_errors": ["Against measurements on small molecules, ωB97M-V missed three of our five marks. Its reaction enthalpies are off by 7 kJ/mol on average (8%) in 27 cases with no transition metal, which passed, and by 20 (24%) in 14 with one, which missed. Its 16 rates of abstraction are off threefold on average, which passed. Its 12 other rates are off twentyfold, and their changes between like cases by 106%, which missed. The worst are its only two of transition metals: Ti(NMe2)4 with NH3 is ten million times too slow, for no known reason, and Fe(CO)4 with H2, which changes spin, 20,000 times too fast. Its 20 activation energies are off by 7 kJ/mol (42%), which missed. In that order CCSD(T), which lacks that Ti case, is off by 6%, 16%, elevenfold, eightfold and 21%. Four more cases have no calculated rate. Nearly all the rates are of silanes and germanes, and none is of Mo, W, Ru, Rh or Ir, nor of an exchange between centres, a silylation, an addition to an oxo or a transfer of O.", "In 47 random cases with a rate, most of them small, a separate search from other random starts gave one over ten times higher in 1 (2%), by 300,000 times, and over ten times lower in 2.", "DFT refines only the potential's lowest saddle for a stage, unless that fails. "], "molecules": {"Pt(MeCp)(CH3)3": {"spin": "singlet", "reacting_bonds": ["Pt–C 2.05 Å, order 0.95"], "charges_e": ["Pt +0.49"], "dipole_D": 1.75, "symmetry_number": 1}, "H2O2": {"spin": "singlet", "reacting_bonds": ["H–O 0.97 Å, order 0.98"], "dipole_D": 1.85, "symmetry_number": 2}, "Pt(MeCp)(CH3)2(OOH)": {"spin": "singlet", "reacting_bonds": ["Pt–O 2.00 Å, order 0.68; summed over that group's 2 donor atoms, 0.77"], "charges_e": ["Pt +0.53"], "dipole_D": 3.27, "symmetry_number": 1}, "CH4": {"spin": "singlet", "reacting_bonds": ["H–C 1.10 Å, order 1.00"], "dipole_D": 0.0, "symmetry_number": 12}}, "reaction_enthalpy_at_298_K_kJ_mol": {"ωB97M-V": -4.0, "PW6B95-D3(BJ)": -10.9, "PBE0-D3(BJ)": -4.6, "r²SCAN-D4": -27.3, "range": "23.3 kJ/mol, 199% of their mean size", "signs": "agree"}, "of_which_zero_point_kJ_mol": -2.6, "reaction_entropy_at_298_K_J_mol_K": -30.4, "ωB97M-V_reaction_free_energy_at_1_bar_kJ_mol": {"100 °C": 7.2, "200 °C": 9.8, "300 °C": 12.4, "400 °C": 15.0}, "paths": [{"whole_spin": "singlet", "tries": 232, "path": "The lowest found. A lower one may exist.", "stages": [{"saddle_between": "the reactants' complex and the products' complex, by descents on the potential, whose saddle is like this one", "imaginary_mode_cm-1": "1312i", "enthalpy_over_the_free_reactants_at_298_K_kJ_mol": {"ωB97M-V": 163.6, "PW6B95-D3(BJ)": 162.4, "PBE0-D3(BJ)": 147.3, "r²SCAN-D4": 120.4, "range": "43.2 kJ/mol, 29% of their mean size", "signs": "agree"}, "of_which_zero_point_kJ_mol": -7.7, "entropy_at_298_K_J_mol_K": -171.2, "parting": ["Pt–C 2.30 Å, order 0.47", "H–O 1.32 Å, order 0.36"], "forming": ["Pt–O 2.18 Å, order 0.34; summed over that group's 2 donor atoms, 0.44", "H–C 1.36 Å, order 0.50"], "charge_on_the_first_reactants_atoms_e": 0.2, "structure_Å": "Pt 0.00 0.00 0.00; C -0.74 -0.13 -1.89; H -0.86 -1.20 -2.13; H -1.71 0.37 -2.02; H -0.02 0.30 -2.60; C 2.17 -0.43 -0.62; H 3.05 -0.80 -0.06; H 2.50 0.42 -1.23; H 1.88 -1.27 -1.27; C 0.24 1.98 -0.25; H 0.80 2.33 0.62; H -0.75 2.47 -0.30; H 0.80 2.16 -1.17; C -1.60 1.77 2.75; H -2.26 2.53 2.30; H -0.56 2.08 2.58; H -1.78 1.76 3.84; C -1.84 0.42 2.16; C -1.92 -0.77 2.83; H -1.84 -0.91 3.91; C -2.14 -1.85 1.86; H -2.24 -2.91 2.11; C -2.23 -1.32 0.61; H -2.44 -1.85 -0.32; C -1.95 0.14 0.70; H -2.55 0.84 0.10; O 1.20 0.09 1.81; H 1.78 -0.15 0.65; O 1.21 -1.23 2.38; H 0.33 -1.25 2.78"}]}], "rates": {"°C": [100, 200, 300, 400], "log10_rate_constant_cm3_per_molecule_and_s": {"ωB97M-V": [-37.7, -32.9, -29.7, -27.4], "PW6B95-D3(BJ)": [-37.5, -32.8, -29.6, -27.3], "PBE0-D3(BJ)": [-35.4, -31.1, -28.2, -26.1], "r²SCAN-D4": [-31.6, -28.1, -25.8, -24.0], "range": [6.1, 4.8, 3.9, 3.4]}, "ωB97M-V_log10_chance_per_collision": [-28.3, -23.6, -20.4, -18.1], "ωB97M-V_limited_at_300_°C_by": "a saddle", "ωB97M-V_tunnelling_factor_at_the_highest_saddle": [3.9, 2.2, 1.6, 1.4]}, "run_times": ["search over shapes, conformers and spins, with the learned potential OrbMol-v2, 2 runs (25 to 26 atoms): 144 to 170 s each on 16 vCPUs (AMD EPYC).", "ωB97X-D3(BJ) relaxations and vibrations, and single points in four functionals, in PySCF, 2 runs (25 to 26 atoms): 2,424 to 5,204 s each on 8 vCPUs (AMD EPYC, Intel Xeon).", "search over shapes, conformers and spins, with the learned potential OrbMol-v2, 2 runs (4 to 5 atoms): 9 to 14 s each on 4 vCPUs (AMD EPYC, Intel Xeon).", "ωB97X-D3(BJ) relaxations and vibrations, and single points in four functionals, in PySCF, 2 runs (4 to 5 atoms): 15 to 23 s each on 4 vCPUs (AMD EPYC).", "search for a reaction's path, with the learned potential OrbMol-v2, 2 runs (30 atoms): 2,140 to 2,803 s each on 16 vCPUs (AMD EPYC).", "ωB97X-D3(BJ) saddle search and vibrations, and single points in four functionals, in PySCF (30 atoms): 3,091 s on 16 vCPUs (AMD EPYC)."]}